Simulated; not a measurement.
{"formula": "Na5Os3O12", "space_group": "P31m", "property": "magnetic ground state among collinear orders", "method": {"name": "r²SCAN", "program": "dft", "known_error": "On oxides and halides that come out as metals without a U in our tests, it told rightly whether a magnet has a net moment or is an antiferromagnet in 25 of 44, and gave moments to 32 of 38 that have no magnetic order. Its competing phases and elements may have used any of our builds. Put on one zero, their energies agreed within 0.13 meV per atom in nine of ten, but about one magnetic run in fifty ended in another state."}, "notes": ["The moments are spins alone, and a site's is that within a sphere whose radius is about 0.4 of its atom's shortest bond.", "A label such as O1 counts that element's sites, in the structure's order.", "The values with spin–orbit coupling rest on a further run, with no atom moved and the spins started along c. All the others leave it out.", "Without a U, r²SCAN can turn an insulating oxide or halide with moments into a metal.", "r²SCAN can give a metal moments that are too large, or that the real one lacks, and can choose the wrong order."], "caution": "Some of these results are doubtful; see the notes after them.", "structure": {"cell": {"a": 9.439, "c": 3.187}, "sites": [["Na", "2b", "1/3", "2/3", 0], ["Na", "3c", 0.285, 0, 0.0043], ["Os", "3c", 0.6631, 0, 0.5763], ["O", "3c", 0.5331, 0, 0.0268], ["O", "3c", 0.7934, 0, 0.0275], ["O", "6d", 0.2142, 0.7749, 0.485]], "relaxed_in": "r²SCAN", "starting_structure": "a guess, made by putting other elements into another crystal's structure, and relaxing or resizing it with learned potentials"}, "values": {"magnetic_order": "ferromagnetic", "kind_of_order_is_decided_in_this_method": false, "net_moment_μB_per_formula_unit": 1.0, "magnetisation_T": 0.047, "site_moments_μB": {"Os": 0.11, "O1": 0.05, "O2": 0.07}, "spin_polarisation_at_fermi_level_percent": -100, "whole_band_gap_of_the_insulating_spin_eV": 0.75, "with_spin_orbit": {"net_spin_moment_μB_per_formula_unit": 0.99}, "without_it_on_the_same_k_points": {"net_spin_moment_μB_per_formula_unit": 1.0}, "list_of_orders": [{"order": "parallel spins", "energy_meV_per_magnetic_atom": 0}, {"order": "no moments", "energy_meV_per_magnetic_atom": 18.8}]}, "ground_state": {"method": "r²SCAN", "program": "dft", "energy_above_hull_meV_per_atom": 16}, "notes_on_the_results": {"notes": ["By their coarse meshes of k-points, the list's energies can be several meV off.", "The polarisation is averaged over about 0.1 eV, and is negative since it favours the minority spin.", "The magnetic order is undecided, since a rougher run with opposed spins, which are slight within the atomic spheres, ended near or below parallel spins and wasn't followed up. The values are for the lowest of the other states.", "No state is clearly lower than this one, of those found from seven collinear starts. The list's distances and energies, per Os, are from rougher runs with fewer k-points, on the structure relaxed from parallel spins. With the full k-points, and relaxed only where that promised a gain, the best other state lies 18.2 meV per Os higher. One rougher run, whose opposed spins are slight within the atomic spheres, ended level with parallel spins, and isn't counted among the other states. So parallel spins may lead by less or not at all.", "It is a half-metal, with its gap in the majority spin."]}}